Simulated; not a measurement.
{"property": "binding of a point defect to a dislocation", "host": "Ta", "host_structure": "bcc", "dislocation": "1/2⟨111⟩ screw dislocation", "burgers_vector": "1/2⟨111⟩, 2.84 Å long", "line": "⟨111⟩", "defect": "P in place of Ta", "series": ["Substitutes for Ta, and its vacancy, at the 1/2⟨111⟩ screw dislocation in Ta, by defect", "P in place of Ta at the dislocations of Ta, by dislocation", "Substitutional P at the 1/2⟨111⟩ screw dislocation in bcc elements, by host"], "definition": "The defect's energy in the perfect crystal less that at its best place found at the core, each over the same cell without it, so that a positive value means attraction. The defect is defined by the atoms added and removed, and may take any shape.", "cell": "A periodic cell of 405 atoms, 8.5 Å long along the line, has two straight dislocations of opposite sign. Each lies 20 Å from the nearest other, and the cell was strained to cancel its mean normal stresses across the line, which leaves shear stresses of up to 0.2 GPa. One dislocation takes the defect.", "method": "Plane-wave PAW DFT in our DFT code, at 0 K, with no vibrations or spin–orbit coupling. Every run has a cutoff of 330 eV (the middle of its fade, and below the program's default for many elements), with our DFT code's larger frozen core for Ta, and Gaussian smearing of 0.25 eV. PBEsol relaxed the structures, at its own lattice. The values in r²SCAN and RPBE are single points on those, scaled to each one's own volume. Each supercell's energy follows our DFT code's search for lower electronic states, magnetic ones included. The reference is a perfect supercell of 216 atoms with the same length along the line. Forces are under 0.02 eV/Å, with the atoms over 11 Å across the line from the defect held, on a 1×1×2 k-mesh that is shifted by a quarter step. Half-shifted meshes of 2×2×7 and 3×3×7 in the two cells, run from the same moments with no new search, change PBEsol's binding by -0.04 eV, which is added to each method's value. They also decide between places within 0.08 eV.", "search": "At the core the learned potential PET-MAD made 29 relaxations, from unlike sites and from random leaps. DFT relaxed 4 structures: the lowest of those and some sites picked for their strain or bonding. The perfect crystal was searched likewise, with 1 in DFT.", "known_errors": "This kind of calculation narrowly missed its check against measurements. r²SCAN gave 9 of 13 bindings within a factor of 1.5 (median error 18%), while H in Al, N in Fe, O in Ta and Ag in Al were 36 to 70% too weak. Differences between like cases had 13 of 16 signs right, but a median error of 53%, where 50% was allowed. That covers only the hosts Al, Fe, Ni, Cu, Ag, Ta and W. In a test with embedded-atom potentials, this cell bound a vacancy 1% more strongly in W and 7% more strongly in Fe than a cell over twice as wide. In 5 DFT repeats, a line at least half as long again changed the binding by 0.015 eV (3%) on average. In 11 random cases, a search twice as wide and from another seed changed none by over 0.03 eV (3%). On nine bindings in Al, Cu, Mo and W, eight of them in smaller cells, r²SCAN in VASP differed by 0.012 eV (2%) on average, and by at most 0.035 eV (9%). On 27 in Al, Nb and Ta it differed by 0.029 eV (4%) on average, and most for Fe, whose moments differed too: by 0.12 eV (14%) in Ta, and by 0.23 eV in Nb, where our DFT code found no binding. In 58 tests of r²SCAN, PBEsol and RPBE on small cells, these settings gave forces within 0.5% of those at 600 eV with the default cores.", "binding_energy_eV": {"PBEsol": 0.87, "r²SCAN": 0.9, "RPBE": 0.89}, "agreement": "All find attraction. They span 0.03 eV, or 3% of their mean size.", "by_place": {"about": "PBEsol's binding at each unlike place that it relaxed, on the relaxations' mesh, plus the finer meshes' change of the best place's binding. So the other rows can be 0.1 eV off.", "columns": ["x from the core's middle (Å)", "y", "the clean site's volume (% over the crystal's)", "nearest atoms", "binding (eV)"], "rows": [[-0.2, 1.9, 2.5, "10 Ta at 2.61–3.13 Å", 0.87], [2.8, 1.2, 0.6, "10 Ta at 2.61–3.26 Å", 0.74], [-1.2, -5.7, -0.3, "12 Ta at 2.64–3.30 Å", 0.15], [-9.4, -10.2, 0.1, "11 Ta at 2.67–3.16 Å", -0.01, "between the dislocations"]]}, "structures_in_PBEsol": {"about": "Of the main states. Atoms are given in Å from the guest, with z along the line, and at the core y normal to {110}. The crystal's nearest neighbours are 2.84 Å apart. A Löwdin charge depends on its basis, and suits only a comparison of the two places.", "clean_core": {"atoms_unlike_the_crystal's_by_common_neighbour_analysis_in_2.84_ang_of_line": {"other": 3}}, "at_the_core": {"ang_from_the_core's_middle": 1.9, "clean_site's_Voronoi_volume_percent_over_the_crystal's": 2.5, "nearest_atoms": "10 Ta at 2.61–3.13 Å", "ang_off_its_site": 0.46, "host_atoms_that_moved_over_0.3_bonds": 0, "Lowdin_charge_e": -0.13, "moment_added_to_the_cell_muB": 0.0, "atoms": ["P 0.00 0.00 0.00", "Ta -1.38 1.88 1.18", "Ta 1.39 1.88 -1.18", "Ta -2.59 -0.44 -0.27", "Ta 2.59 -0.44 0.25", "Ta 0.06 -0.48 -2.63", "Ta -0.06 -0.48 2.63", "Ta -1.34 1.86 -1.68", "Ta 1.34 1.86 1.68", "Ta 1.26 -2.75 0.79", "Ta -1.26 -2.75 -0.84", "Ta -1.39 -2.87 2.05", "Ta 1.40 -2.88 -2.09", "Ta -2.82 -0.46 2.57", "Ta 2.82 -0.46 -2.59", "Ta 2.70 -0.46 3.12", "Ta -2.69 -0.46 -3.14", "Ta 0.00 4.20 0.00"]}, "in_the_perfect_crystal": {"nearest_atoms": "14 Ta at 2.74–3.39 Å", "ang_off_its_site": 0.1, "host_atoms_that_moved_over_0.3_bonds": 0, "Lowdin_charge_e": -0.18, "moment_added_to_the_cell_muB": 0.0, "atoms": ["P 0.00 0.00 0.00", "Ta 0.01 0.02 2.74", "Ta -1.32 -2.28 0.85", "Ta -1.31 2.31 0.84", "Ta 2.66 0.02 0.83", "Ta 1.33 -2.25 -1.03", "Ta -2.62 0.03 -1.03", "Ta 1.33 2.30 -1.04", "Ta 0.02 0.02 -2.86", "Ta 1.34 -2.29 1.81", "Ta -2.66 0.02 1.81", "Ta 1.35 2.34 1.80", "Ta -1.33 -2.31 -2.00", "Ta -1.33 2.36 -2.01", "Ta 2.72 0.02 -2.02"]}}, "run_times": ["PBEsol relaxation of the host alone in the dipole's cell, with a search for lower electronic states, in our DFT code (405 atoms): 93 s on one H100.", "a search of a defect's sites and shapes, with the learned potential PET-MAD, 2 runs (216 to 405 atoms): 67 to 121 s each on 16 vCPUs (AMD EPYC).", "PBEsol relaxation of the defect in the dipole's cell, with a search for lower electronic states, in our DFT code, 4 runs (405 atoms): 82 to 92 s each on one H100.", "PBEsol single point of the host alone in the dipole's cell, on a finer mesh, in our DFT code (405 atoms): 29 s on one H200.", "PBEsol single point of the defect in the dipole's cell, on a finer mesh, in our DFT code (405 atoms): 30 s on one H100.", "r²SCAN single point of the defect in the dipole's cell, with a search for lower electronic states, in our DFT code (405 atoms): 127 s on one H100.", "r²SCAN single point of the host alone in the dipole's cell, with a search for lower electronic states, in our DFT code (405 atoms): 117 s on one H200.", "RPBE single point of the defect in the dipole's cell, with a search for lower electronic states, in our DFT code (405 atoms): 69 s on one H100.", "RPBE single point of the host alone in the dipole's cell, with a search for lower electronic states, in our DFT code (405 atoms): 63 s on one H200.", "PBEsol relaxation of the host alone in the perfect supercell, with a search for lower electronic states, in our DFT code (216 atoms): 680 s on 16 vCPUs (AMD EPYC).", "PBEsol relaxation of the defect in the perfect supercell, with a search for lower electronic states, in our DFT code (216 atoms): 30 s on one H100.", "PBEsol single point of the host alone in the perfect supercell, on a finer mesh, in our DFT code (216 atoms): 20 s on one H200.", "PBEsol single point of the defect in the perfect supercell, on a finer mesh, in our DFT code (216 atoms): 19 s on one H100.", "r²SCAN single point of the defect in the perfect supercell, with a search for lower electronic states, in our DFT code (216 atoms): 41 s on one H100.", "r²SCAN single point of the host alone in the perfect supercell, with a search for lower electronic states, in our DFT code (216 atoms): 1,587 s on 16 vCPUs (AMD EPYC).", "RPBE single point of the defect in the perfect supercell, with a search for lower electronic states, in our DFT code (216 atoms): 30 s on one H100.", "RPBE single point of the host alone in the perfect supercell, with a search for lower electronic states, in our DFT code (216 atoms): 688 s on 16 vCPUs (AMD EPYC)."]}